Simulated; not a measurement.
{"solid": "Hf2Zn", "about": "A crystal that was calculated as a possible film or rival in conductors' atomic layer deposition. It may be unstable, or no solid at these temperatures. It was relaxed from a database's structure, with no shaking. No other forms were searched, so this needn't be the lowest or the usual one.", "method": "Plane-wave PAW DFT, with no Hubbard U or spin–orbit coupling. rev-vdW-DF2 made the structures, and the other functionals are single points on those. Each energy had a search for lower electronic states, and is extrapolated to no smearing. optB88-vdW is close kin to rev-vdW-DF2, so their agreement shows little, and RPBE has no dispersion, which leaves layered and molecular crystals strained or unbound. Every functional's thermal terms come from rev-vdW-DF2's harmonic phonons (by phonopy), at a fixed volume, with no electronic, magnetic or configurational entropy. Melting, sublimation and other changes of phase are ignored.", "lab_check": "This sort of solid hasn't been checked against measurements here.", "formation_in_eV_an_atom": {"from": "solid Hf and solid Zn", "static_energy": {"rev-vdW-DF2": -0.176, "r²SCAN+rVV10": -0.207, "optB88-vdW": -0.175, "RPBE": -0.171}, "agreement_on_that": "The methods agree on the sign, and range over 0.04 eV an atom, or 20% of their mean.", "enthalpy_at_298_K": {"rev-vdW-DF2": -0.176, "r²SCAN+rVV10": -0.206, "optB88-vdW": -0.175, "RPBE": -0.171}, "free_energy_at_200_°C": {"rev-vdW-DF2": -0.167, "r²SCAN+rVV10": -0.198, "optB88-vdW": -0.166, "RPBE": -0.162}, "free_energy_at_300_°C": {"rev-vdW-DF2": -0.165, "r²SCAN+rVV10": -0.196, "optB88-vdW": -0.164, "RPBE": -0.16}, "free_energy_at_400_°C": {"rev-vdW-DF2": -0.163, "r²SCAN+rVV10": -0.194, "optB88-vdW": -0.162, "RPBE": -0.158}}, "in_rev-vdW-DF2": {"space_group": "I4/mmm (139)", "volume_in_Å³_an_atom": 19.47, "shortest_distances_in_Å": {"Hf–Hf": 3.067, "Hf–Zn": 2.896, "Zn–Zn": 3.22}, "structure": {"cell": {"a_Å": 3.22, "b_Å": 3.22, "c_Å": 6.078, "alpha": 105.359, "beta": 74.641, "gamma": 90.0}, "fractional_positions": "Hf 0.6589 0.3411 0.6823; Hf 0.3411 0.6589 0.3177; Zn 0.0000 0.0000 0.0000"}, "phonons": {"atoms_in_the_supercell": 27, "highest_in_cm⁻¹_with_no_LO–TO_splitting": 177, "zero_point_energy_in_eV_an_atom": 0.021, "entropy_at_298_K_in_J/K_a_mole_of_formula_units": 125.6}}, "run_times": ["rev-vdW-DF2 relaxation of a crystal (3 atoms): 13 s on 16 vCPUs (Intel Xeon).", "rev-vdW-DF2 single point, with a search for lower electronic states (3 atoms): 14 s on 16 vCPUs (AMD EPYC).", "r²SCAN+rVV10 single point, with a search for lower electronic states (3 atoms): 57 s on 16 vCPUs (Intel Xeon).", "optB88-vdW single point, with a search for lower electronic states (3 atoms): 45 s on 16 vCPUs (Intel Xeon).", "RPBE single point, with a search for lower electronic states (3 atoms): 15 s on 16 vCPUs (AMD EPYC).", "rev-vdW-DF2 forces for phonopy's finite displacements, in the DFT code (27 atoms): 196 s on 16 vCPUs (Intel Xeon)."]}